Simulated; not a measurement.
{"property": "nucleation of a metal on a surface: a small cluster, flat against heaped", "metal": "Rh", "atoms": 6, "substrate": "Cu(111)", "series": ["Rh clusters on Cu(111), by the number of atoms", "Clusters of 6 atoms on Cu(111), by the metal", "Clusters of 6 Rh atoms, by the substrate"], "slab": "The slab was cut from the bulk crystal, and its lowest 32 atoms are held. Its cell has 64 atoms.", "method": "Plane-wave PAW DFT in our DFT code, with a dipole correction, a 3×3 k-mesh and 0.15 eV of Gaussian smearing, from which the energies are extrapolated to none. r²SCAN+rVV10 (cutoff 450 eV) chose the structures. RPBE (420 eV) and PBEsol (420 eV) relaxed those again wherever they give a value, with no wider search. Each of these has its own lattice constant. In our DFT code each final energy had a search for lower electronic states with collinear spins, which doesn't try every magnetic order. There is no spin–orbit, zero-point or thermal term, and no vibrations were calculated. The free atom is in each method's lowest state, which needn't be the real atom's.", "search": "The learned potentials PET-MAD-S v1.6.0 and PET-OMat-S v1.0.0 (with D3) relaxed 200 random, grown and altered starts, and any that split or came within 4.3 Å of its periodic image was dropped. r²SCAN+rVV10 at 450 eV on a 2×2 k-mesh shifted off Γ began to relax 19 of their low structures, and went on with 4, of which 3 had the full settings. A potential also chose some of the relaxations' steps, but every structure here ends on DFT's own forces (at most 0.06 eV/Å, or 0.08 in the other relaxed methods).", "definitions": "A cluster is heaped if an atom sits on top of others, or stands over 1.2 Å above one and clearly further from the slab, so an upright one counts. Any other is called flat, and can be tilted, puckered or even three-dimensional. Either may be a saddle. One under which a bond of the slab has parted counts apart, as reacted. Reactions, alloying and defects weren't searched for. But for their difference, the energies are of the lower of flat and heaped, and a positive binding is a gain.", "known_errors": "This method missed our own marks against measurements. In r²SCAN+rVV10, dimers' binding on metals had a median error of 47% (0.09 eV; always guessing the measured median gives 34%), too strong in 6 of 14, with the right sign in 10 of 11 changes over 0.1 eV. Lone atoms' binding, nearly all on metals, had a median error of 26% (0.53 eV; always guessing the measured median gives 15%), too strong in 21 of 26, with the right sign in 48 of 62 changes over 0.1 eV. Whether the flat cluster of six is the lower gave the observed wetting in 50 of 59 pairs, and wrongly said 'wets' in 9 and 'does not wet' in 0, while guessing that metals alone are wetted gets 50. No nitride, silica or passivated face was among these. A search of twice the effort from another seed, on 25 random pairs of this sort, ended over 0.1 eV lower for 8 of 129 structures and as much higher for 1 (by at most 1.2 eV, or 11% of that one's binding against free atoms). It found 6 forms that the first hadn't, and missed 3. With a denser mesh (and a metal one layer thicker) or a wider sheet, the binding per atom of 12 clusters of four against free atoms moved by at most 0.09 eV (2%). Heaped less flat moved by at most 0.11 eV (10% of its mean size), but for one case whose new search missed the lowest heap, by 2.0 eV.", "doubts": ["Some of these results are doubtful; see the notes after them."], "energies_eV": {"heaped less flat, for the whole cluster (positive if flat is lower)": {"r²SCAN+rVV10": 0.9, "RPBE": 0.93, "PBEsol": 1.18}, "binding per atom, against lone adatoms": {"r²SCAN+rVV10": 1.15, "RPBE": 0.99, "PBEsol": 1.21}, "binding of the last atom, against a lone adatom": {"r²SCAN+rVV10": 1.75, "RPBE": 1.58, "PBEsol": 1.93}, "energy per atom over the bulk metal": {"r²SCAN+rVV10": 1.17, "RPBE": 1.02, "PBEsol": 1.28}, "binding per atom, against free atoms": {"r²SCAN+rVV10": 4.62, "RPBE": 3.97, "PBEsol": 5.4}, "binding against two clusters, of 4 and 2 atoms": {"r²SCAN+rVV10": 1.79, "RPBE": 1.67, "PBEsol": 2.17}, "binding against two clusters, of 3 and 3 atoms": {"r²SCAN+rVV10": 2.09, "RPBE": 1.76, "PBEsol": 2.32}}, "agreement_on_the_sign": {"heaped less flat, for the whole cluster (positive if flat is lower)": "all 3 methods agree", "binding per atom, against lone adatoms": "all 3 methods agree"}, "structures_in_r²SCAN+rVV10": {"surface_cell_ang": [[10.07, 0.0], [5.04, 8.72]], "flat": {"shape": "planar", "raised_atoms": 0, "distances_between_neighbours_ang": [2.42, 2.44, 2.44, 2.45, 2.45, 2.47, 2.47], "each_atom's_nearest_in_the_slab_ang": ["Cu 2.48, Cu 2.56, Cu 2.56", "Cu 2.48, Cu 2.56, Cu 2.56", "Cu 2.48, Cu 2.55, Cu 2.55", "Cu 2.48, Cu 2.56, Cu 2.56", "Cu 2.48, Cu 2.57, Cu 2.57", "Cu 2.48, Cu 2.57, Cu 2.57"], "heights_over_the_clean_slab's_highest_atom_but_H_ang": [2.0, 2.06, 2.0, 2.06, 2.07, 2.07], "largest_move_of_a_slab_atom_but_H_ang": 0.17, "bader_charge_e": -0.68, "atoms'_Hirshfeld_moments_muB": [0.5, 0.7, 0.5, 0.7, 0.7, 0.7], "moment_of_the_cell_muB": 4.4, "work_function_eV": 4.55, "binding_within_the_cluster_lifted_off_and_frozen_eV": 14.69, "binding_of_that_frozen_cluster_to_the_slab_eV": 13.01, "distance_to_its_periodic_image_ang": 5.1, "atoms_from_its_middle_ang": ["Rh 0.00 1.20 -0.04", "Rh -2.47 -1.22 0.01", "Rh 0.00 -1.21 -0.04", "Rh 2.46 -1.22 0.01", "Rh 2.45 1.22 0.03", "Rh -2.45 1.22 0.03"], "nearest_slab_atoms_ang": ["Cu 0.00 0.00 -2.20", "Cu -2.55 0.01 -2.14", "Cu 2.54 0.01 -2.14", "Cu 1.26 -2.21 -2.01", "Cu -1.27 -2.21 -2.01", "Cu 1.26 2.23 -2.01", "Cu -1.26 2.23 -2.01", "Cu 3.79 -2.19 -1.95", "Cu -3.78 -2.19 -1.95", "Cu 3.77 2.20 -1.94", "Cu -3.77 2.20 -1.95"]}, "heaped": {"shape": "three-dimensional", "raised_atoms": 1, "distances_between_neighbours_ang": [2.51, 2.51, 2.52, 2.57, 2.57, 2.57, 2.57, 2.6, 2.6, 2.66], "each_atom's_nearest_in_the_slab_ang": ["Cu 2.45, Cu 2.55, Cu 2.57", "Cu 3.27", "Cu 2.45, Cu 2.55, Cu 2.57", "Cu 2.49, Cu 2.49, Cu 2.49", "Cu 2.45, Cu 2.52, Cu 2.63", "Cu 2.45, Cu 2.52, Cu 2.62"], "heights_over_the_clean_slab's_highest_atom_but_H_ang": [2.05, 3.29, 2.05, 1.92, 2.02, 2.02], "largest_move_of_a_slab_atom_but_H_ang": 0.14, "bader_charge_e": -0.48, "atoms'_Hirshfeld_moments_muB": [1.2, 1.5, 1.2, 1.1, 1.1, 1.1], "moment_of_the_cell_muB": 7.7, "work_function_eV": 4.53, "binding_within_the_cluster_lifted_off_and_frozen_eV": 15.45, "binding_of_that_frozen_cluster_to_the_slab_eV": 11.35, "distance_to_its_periodic_image_ang": 5.8, "atoms_from_its_middle_ang": ["Rh 1.33 1.74 -0.17", "Rh 0.00 0.01 1.07", "Rh -1.33 1.74 -0.17", "Rh 0.00 -2.10 -0.30", "Rh -2.15 -0.69 -0.21", "Rh 2.15 -0.70 -0.21"], "nearest_slab_atoms_ang": ["Cu -1.25 3.02 -2.26", "Cu 1.23 3.02 -2.26", "Cu -1.27 -1.47 -2.36", "Cu 1.25 -1.47 -2.36", "Cu -0.01 -3.69 -2.23", "Cu -2.54 0.80 -2.21", "Cu 2.53 0.79 -2.21", "Cu -0.01 0.72 -2.13", "Cu 3.78 -1.40 -2.14", "Cu -3.79 -1.40 -2.14", "Cu 3.74 2.94 -2.15", "Cu -3.76 2.94 -2.15"]}}, "lone_adatom": {"binding_against_the_free_atom_eV": {"r²SCAN+rVV10": 3.47, "RPBE": 2.98, "PBEsol": 4.18}, "in_r²SCAN+rVV10": {"each_atom's_nearest_in_the_slab_ang": ["Cu 2.40, Cu 2.40, Cu 2.41"], "heights_over_the_clean_slab's_highest_atom_but_H_ang": [1.84], "largest_move_of_a_slab_atom_but_H_ang": 0.07, "bader_charge_e": -0.13, "atoms'_Hirshfeld_moments_muB": [1.1], "moment_of_the_cell_muB": 1.4, "work_function_eV": 4.55}}, "free_atom's_unpaired_electrons": {"r²SCAN+rVV10": 3.0, "RPBE": 3.0, "PBEsol": 3.0, "r²SCAN+rVV10 in VASP": 3.0}, "bulk_metal_cohesive_energy_eV": {"r²SCAN+rVV10": 5.79, "RPBE": 4.99, "PBEsol": 6.68}, "clean_slab_in_r²SCAN+rVV10": {"work_function_eV": 4.93}, "other_runs": "Those of the lone adatom, the clean slab and the other references are in this pair's record of two atoms, and each smaller cluster's in its own.", "notes_on_the_results": {"doubts": ["The program questioned the state or energy of the flat cluster of 5 in r²SCAN+rVV10 (unconfirmed_state), the flat cluster of 5 in RPBE (unconfirmed_state), the flat cluster of 5 in PBEsol (unconfirmed_state), the heaped cluster in RPBE (unconfirmed_state) and the heaped cluster in PBEsol (unconfirmed_state)."]}, "run_times": ["search for a cluster's structures on the learned potential PET-MAD-S v1.6.0 (70 atoms): 434 s on 8 vCPUs (AMD EPYC).", "search for a cluster's structures on the learned potential PET-OMat-S v1.0.0 (70 atoms): 324 s on 8 vCPUs (AMD EPYC).", "r²SCAN+rVV10 points of a first look at a cluster (first steps chosen on PET-MAD-S v1.6.0, corrected to them), in our DFT code, 11 runs (70 atoms): 183 to 290 s each on 8 vCPUs (AMD EPYC, Intel Xeon).", "r²SCAN+rVV10 points of a first look at a cluster (first steps chosen on PET-OMat-S v1.0.0, corrected to them), in our DFT code, 8 runs (70 atoms): 222 to 442 s each on 8 vCPUs (AMD EPYC, Intel Xeon).", "r²SCAN+rVV10 points that relax a cluster (first steps chosen on PET-OMat-S v1.0.0, corrected to them), in our DFT code (70 atoms): 652 s on 8 vCPUs (AMD EPYC).", "r²SCAN+rVV10 points that relax a cluster, with the search for lower states (first steps chosen on PET-OMat-S v1.0.0, corrected to them), in our DFT code, 2 runs (70 atoms): 1,127 to 1,143 s each on 16 vCPUs (AMD EPYC).", "r²SCAN+rVV10 points that relax a cluster, with the search for lower states (first steps chosen on PET-MAD-S v1.6.0, corrected to them), in our DFT code (70 atoms): 1,136 s on 16 vCPUs (AMD EPYC).", "RPBE points that relax a cluster, with the search for lower states (first steps chosen on PET-OMat-S v1.0.0, corrected to them), in our DFT code, 2 runs (70 atoms): 650 to 939 s each on 16 vCPUs (AMD EPYC).", "PBEsol points that relax a cluster, with the search for lower states (first steps chosen on PET-OMat-S v1.0.0, corrected to them), in our DFT code, 2 runs (70 atoms): 644 to 839 s each on 16 vCPUs (AMD EPYC).", "r²SCAN+rVV10 single points of a cluster lifted off its slab, with the search for lower states, in our DFT code, 2 runs (6 atoms): 513 to 723 s each on 8 vCPUs (AMD EPYC, Intel Xeon)."]}